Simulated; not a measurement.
{"material": "R-3m SrCN₂(01-12) on P-3m1 BaMg₂P₂(0001)", "family": "junctions of semiconductors and insulators", "design": {"substrate": "BaMg2P2", "film": "SrCN2", "fit": 1}, "method": "One abrupt interface between two stoichiometric slabs in vacuum, at 0 K, with the film strained to the substrate. Each crystal was relaxed beforehand in r²SCAN+rVV10 in VASP. The learned potential PET-MAD ranked its faces and endings, and with D3 chose the arrangement, and but for a ferromagnet set the film's thinning and inner displacements and each slab's far face, which DFT holds as they are. r²SCAN+rVV10 in our DFT code (PAW, 480 eV, dipole correction) relaxed up to 6 Å on each side of the interface, and the same atoms of each slab alone, for up to three pairs of endings. The values are those of the pair with the highest work of separation less what its two cuts cost in the potential. Band edges are those of the unstrained bulk crystals in HSE06, plus any spin–orbit shift from r²SCAN in VASP, lined up by the atoms' potentials in each slab's middle, and followed to the interface along any field there.", "check_against_measurements": {"summary": "The valence offsets were compared with published measurements on 103 pairs, whatever face was measured, and the conduction offsets on 40, many of them derived from measured gaps. They were 0.91 and 0.93 eV off (root mean square). Half of the valence offsets were within 0.38 eV, but 19 missed by over 1 eV, and the worst by 3.9 eV. Sorted afterwards, those with a face that is said to be made neutral by a partly filled plane, or with a warning of a field, did no better than predicting no change, and those with a gap of over 6 eV were about 1.2 eV off. The work and the dipole are unchecked. About a fifth of the library was added after this comparison: most of its magnets, ordered alloys and semimetals, every crystal of over 24 atoms, and those with Pr, Nd or a noble gas.", "properties": {"valence offset": {"bar": "missed, with a mean error in a change of 0.92 eV, against a bar of 0.35 and 1.76 for predicting no change", "least_change_taken_as_resolved": "0.95 eV"}, "conduction offset": {"bar": "missed, with a mean error in a change of 0.70 eV, against a bar of 0.35 and 1.42 for predicting no change", "least_change_taken_as_resolved": "0.95 eV"}}}, "known_limit": "Our DFT code often warns that a k-mesh, which is shifted off Γ, lacks the crystal's symmetry. For 107 bulk crystals with that warning, the HSE06 gaps were within 0.1 eV of VASP's. Its effect on the slabs is untested.", "warnings": ["Nothing tests whether the two crystals would react, or whether this interface could be grown. Other faces, endings or oxygen contents can give very different values."], "caution": "Some of these results are doubtful; see the notes after them.", "substrate": {"formula": "BaMg2P2", "space_group": "P-3m1", "lattice_lengths_A": [4.35, 4.35, 7.578], "face": "(0001)", "cells_in_the_ending": 1, "outer_planes_before_relaxing": "Mg, P at 0.8 Å, Ba at 2.9 Å", "hse06_gap_eV": 1.76, "spin_orbit_coupling_included": true, "bare_ionisation_energy_eV": 4.38, "bare_electron_affinity_eV": 2.63}, "film": {"formula": "SrCN2", "space_group": "R-3m", "lattice_lengths_A": [3.952, 3.952, 15.122], "face": "(01-12)", "cells_in_the_ending": 1, "outer_planes_before_relaxing": "N, SrC at 0.5 Å, N at 1.0 Å", "hse06_gap_eV": 4.41, "spin_orbit_coupling_included": true, "bare_ionisation_energy_eV": 5.33, "bare_electron_affinity_eV": 0.93}, "fit": "4 cells of SrCN₂(01-12) on 5 of BaMg₂P₂(0001), with [2-1-10] along [1-100], in 81.9 Å² and 171 atoms; the film is strained by −1.7% and −4.7% in the plane and +3.8% along its normal", "values": {"valence_offset_eV": -2.28, "conduction_offset_eV": 0.37, "work_of_separation_J_per_m2": 0.93, "shortest_distance_across_A": 2.12, "interface_dipole_eV": -1.33, "alignment": "straddling (type I), with the lower conduction edge in BaMg₂P₂ and the higher valence edge in BaMg₂P₂"}, "standard_errors": {}, "definitions": {"valence_offset_eV": "The film's valence edge less the substrate's.", "conduction_offset_eV": "The film's conduction edge less the substrate's.", "work_of_separation_J_per_m2": "The energy to part the interface into two relaxed slabs, with the film still strained.", "shortest_distance_across_A": "The shortest distance between an atom of the substrate and one of the film.", "interface_dipole_eV": "How far joining raises the film's levels against the substrate's, from where a common vacuum level puts them."}, "search": ["the learned potential PET-MAD, with D3's dispersion, relaxed 32 placings, and has a work of separation of 1.04 J/m² for this one", "BaMg₂P₂ ends, before relaxing and in one cell of its face, in Mg, P at 0.8 Å, Ba at 2.9 Å", "SrCN₂ ends, before relaxing and in one cell of its face, in N, SrC at 0.5 Å, N at 1.0 Å"], "other_endings": [], "bonding": "shortest distance across 2.12 Å (N–Mg, the film's atom first); contacts within 1.17 times their covalent radii and 0.7 Å of both atoms' shortest: N–Mg 6.1 per nm² at 2.12–2.34 Å, Sr–P 4.9 per nm² at 3.24–3.41 Å", "structure": {"cell_A": [[0.0, 7.534, 0.0], [-10.875, -3.767, 0.0], [0.0, 0.0, 53.76]], "symbols": "Mg P Ba P Mg Mg P Ba P Mg Mg P Ba P Mg Mg P Ba P Mg Mg P Ba P Mg Mg P Ba P Mg Mg P Ba P Mg Mg P Ba P Mg Mg P Ba P Mg Mg P Ba P Mg Mg P Ba P Mg Mg P Ba P Mg Mg P Ba P Mg Mg P Ba P Mg Mg P Ba P Mg N Sr C N N Sr C N N Sr C N N Sr C N N Sr C N N Sr C N N Sr C N N Sr C N N Sr C N N Sr C N N Sr C N N Sr C N N Sr C N N Sr C N N Sr C N N Sr C N N Sr C N N Sr C N N Sr C N N Sr C N N Sr C N N Sr C N N Sr C N N Sr C N", "substrate_atoms": 75, "positions_from_the_learned_potential_A": [[-6.53, 1.26, 6.91], [-8.7, 2.51, 7.46], [-8.7, 0.0, 9.64], [-6.52, 1.26, 11.73], [-8.7, 2.51, 12.49], [-6.52, 1.26, 14.35], [-8.7, 2.51, 15.1], [-8.7, 0.0, 17.21], [-6.52, 1.26, 19.31], [-8.7, 2.51, 20.07], [-6.52, 1.26, 21.92], [-8.7, 2.51, 22.68], [-8.66, -0.05, 24.83], [-6.62, 1.29, 27.08], [-8.89, 2.49, 27.54], [-2.18, 1.26, 6.91], [-4.35, 2.51, 7.46], [-4.35, 0.0, 9.64], [-2.17, 1.26, 11.73], [-4.35, 2.51, 12.49], [-2.17, 1.26, 14.35], [-4.35, 2.51, 15.1], [-4.35, 0.0, 17.21], [-2.17, 1.26, 19.31], [-4.35, 2.51, 20.07], [-2.17, 1.26, 21.92], [-4.35, 2.51, 22.68], [-4.37, -0.01, 24.85], [-2.22, 1.25, 26.85], [-4.39, 2.5, 27.66], [-4.36, 5.02, 6.91], [-6.53, -1.26, 7.46], [-6.52, 3.77, 9.64], [-4.35, 5.02, 11.73], [-6.52, -1.26, 12.49], [-4.35, 5.02, 14.35], [-6.52, -1.26, 15.1], [-6.52, 3.77, 17.21], [-4.35, 5.02, 19.31], [-6.52, -1.26, 20.07], [-4.35, 5.02, 21.92], [-6.52, -1.26, 22.68], [-6.53, 3.77, 24.9], [-4.21, 5.03, 26.98], [-6.41, -1.26, 27.69], [-8.71, -2.51, 6.91], [-0.0, 2.51, 7.46], [-10.87, -3.76, 9.64], [-8.7, -2.51, 11.73], [-0.0, 2.51, 12.49], [-8.7, -2.51, 14.35], [-0.0, 2.51, 15.1], [0.0, 0.0, 17.21], [-8.7, -2.51, 19.31], [-0.0, 2.51, 20.07], [-8.7, -2.51, 21.92], [-0.0, 2.51, 22.68], [-10.85, -3.71, 24.75], [-8.7, -2.49, 27.1], [-0.13, 2.6, 27.64], [-0.01, 5.02, 6.91], [-2.18, 6.28, 7.46], [-2.17, 3.77, 9.64], [-0.0, 5.02, 11.73], [-2.17, 6.28, 12.49], [-0.0, 5.02, 14.35], [-2.17, 6.28, 15.1], [-2.17, 3.77, 17.21], [-0.0, 5.02, 19.31], [-2.17, 6.28, 20.07], [-0.0, 5.02, 21.92], [-2.17, 6.28, 22.68], [-2.2, 3.75, 24.77], [-10.86, 1.22, 26.53], [-1.93, 6.32, 27.43], [-5.85, 4.46, 46.85], [-4.29, 2.58, 46.3], [-6.95, 0.69, 46.33], [-8.06, 0.69, 45.79], [-4.58, 2.58, 43.76], [-2.92, 0.69, 43.18], [-5.64, 2.58, 43.14], [-6.7, 2.58, 42.51], [-3.3, 4.41, 40.58], [-7.06, 2.62, 39.93], [-4.34, 0.73, 39.93], [-5.37, 0.83, 39.28], [-7.35, 2.52, 37.35], [-5.67, 0.73, 36.69], [-2.95, 2.62, 36.69], [-3.98, 2.71, 36.04], [-5.98, 4.63, 34.06], [-4.44, 2.68, 33.46], [-7.03, 0.77, 33.53], [-8.11, 0.81, 32.95], [-4.19, 2.54, 29.75], [-7.75, 0.74, 30.39], [-5.23, 2.62, 30.41], [-6.22, 2.71, 31.11], [-0.41, 4.46, 46.85], [-9.73, -1.19, 46.3], [-1.51, 0.69, 46.33], [-2.62, 0.69, 45.79], [-10.02, -1.19, 43.76], [-8.35, 4.46, 43.18], [-0.2, 2.58, 43.14], [-1.26, 2.58, 42.51], [-8.74, 0.64, 40.58], [-1.62, 2.62, 39.93], [-9.77, -3.03, 39.93], [-10.81, -2.94, 39.28], [-1.91, 2.52, 37.35], [-0.23, 0.73, 36.69], [-8.39, -1.15, 36.69], [-9.42, -1.05, 36.04], [-0.59, 4.52, 34.02], [-9.71, -1.11, 33.51], [-1.59, 0.86, 33.44], [-2.64, 0.94, 32.81], [-9.54, -1.06, 30.92], [-2.41, 0.85, 30.22], [-10.6, -0.98, 30.31], [-0.78, 2.83, 29.69], [-5.85, 0.7, 46.85], [-4.29, -1.19, 46.3], [-6.95, 4.46, 46.33], [-8.06, 4.46, 45.79], [-4.58, -1.19, 43.76], [-2.92, 4.46, 43.18], [-5.64, -1.19, 43.14], [-6.7, -1.19, 42.51], [-3.3, 0.64, 40.58], [-7.06, -1.15, 39.93], [-4.34, 4.5, 39.93], [-5.37, 4.6, 39.28], [-7.35, -1.24, 37.35], [-5.67, 4.5, 36.69], [-2.95, 6.39, 36.69], [-3.98, -1.05, 36.04], [-5.94, 0.73, 34.09], [-4.19, -1.08, 33.48], [-7.06, 4.56, 33.49], [-8.15, 4.48, 32.92], [-4.16, -0.98, 30.84], [-8.02, 4.49, 30.33], [-5.23, -1.13, 30.31], [-6.35, -1.27, 29.8], [-0.41, 0.7, 46.85], [-9.73, 2.58, 46.3], [-1.51, 4.46, 46.33], [-2.62, 4.46, 45.79], [-10.02, 2.58, 43.76], [-8.35, 0.69, 43.18], [-0.2, 6.34, 43.14], [-1.26, 6.34, 42.51], [-8.74, 4.41, 40.58], [-1.62, 6.38, 39.93], [-9.77, 0.73, 39.93], [-10.81, 0.83, 39.28], [-1.91, 6.29, 37.35], [-0.23, 4.5, 36.69], [-8.39, 2.62, 36.69], [-9.42, 2.71, 36.04], [-0.54, 0.77, 34.06], [-9.76, 2.64, 33.57], [-1.63, 4.47, 33.38], [-2.67, 4.44, 32.73], [-9.52, 2.45, 29.71], [-2.7, 4.53, 30.14], [-10.74, 2.51, 29.62], [-1.08, 6.36, 29.53]], "relaxed_positions_A": [[-6.53, 1.26, 6.91], [-8.7, 2.51, 7.46], [-8.7, 0.0, 9.64], [-6.52, 1.26, 11.73], [-8.7, 2.51, 12.49], [-6.52, 1.26, 14.35], [-8.7, 2.51, 15.1], [-8.7, 0.0, 17.21], [-6.52, 1.26, 19.31], [-8.7, 2.51, 20.07], [-6.52, 1.26, 21.92], [-8.7, 2.51, 22.68], [-8.66, -0.04, 24.8], [-6.65, 1.29, 27.12], [-8.92, 2.51, 27.54], [-2.18, 1.26, 6.91], [-4.35, 2.51, 7.46], [-4.35, 0.0, 9.64], [-2.17, 1.26, 11.73], [-4.35, 2.51, 12.49], [-2.17, 1.26, 14.35], [-4.35, 2.51, 15.1], [-4.35, 0.0, 17.21], [-2.17, 1.26, 19.31], [-4.35, 2.51, 20.07], [-2.17, 1.26, 21.92], [-4.35, 2.51, 22.68], [-4.37, -0.0, 24.81], [-2.24, 1.26, 26.88], [-4.43, 2.5, 27.65], [-4.36, 5.02, 6.91], [-6.53, -1.26, 7.46], [-6.52, 3.77, 9.64], [-4.35, 5.02, 11.73], [-6.52, -1.26, 12.49], [-4.35, 5.02, 14.35], [-6.52, -1.26, 15.1], [-6.52, 3.77, 17.21], [-4.35, 5.02, 19.31], [-6.52, -1.26, 20.07], [-4.35, 5.02, 21.92], [-6.52, -1.26, 22.68], [-6.53, 3.77, 24.86], [-4.21, 5.04, 27.03], [-6.41, -1.26, 27.68], [-8.71, -2.51, 6.91], [-0.0, 2.51, 7.46], [-10.87, -3.76, 9.64], [-8.7, -2.51, 11.73], [0.0, 2.51, 12.49], [-8.7, -2.51, 14.35], [0.0, 2.51, 15.1], [0.0, 0.0, 17.21], [-8.7, -2.51, 19.31], [0.0, 2.51, 20.07], [-8.7, -2.51, 21.92], [0.0, 2.51, 22.68], [-10.86, -3.72, 24.72], [-8.72, -2.48, 27.14], [-0.14, 2.6, 27.62], [-0.01, 5.02, 6.91], [-2.18, 6.28, 7.46], [-2.17, 3.77, 9.64], [0.0, 5.02, 11.73], [-2.17, 6.28, 12.49], [0.0, 5.02, 14.35], [-2.17, 6.28, 15.1], [-2.17, 3.77, 17.21], [0.0, 5.02, 19.31], [-2.17, 6.28, 20.07], [0.0, 5.02, 21.92], [-2.17, 6.28, 22.68], [-2.21, 3.75, 24.75], [-10.86, 1.21, 26.57], [-1.93, 6.32, 27.4], [-5.79, 4.46, 46.74], [-4.23, 2.58, 46.19], [-6.89, 0.7, 46.23], [-8.0, 0.7, 45.68], [-4.52, 2.58, 43.65], [-2.86, 0.69, 43.07], [-5.58, 2.58, 43.03], [-6.64, 2.58, 42.41], [-3.24, 4.41, 40.48], [-7.0, 2.62, 39.83], [-4.28, 0.74, 39.83], [-5.31, 0.83, 39.17], [-7.29, 2.53, 37.24], [-5.61, 0.74, 36.59], [-2.89, 2.62, 36.59], [-3.92, 2.72, 35.94], [-5.94, 4.65, 34.01], [-4.45, 2.68, 33.3], [-7.01, 0.76, 33.49], [-8.1, 0.79, 32.94], [-4.23, 2.52, 29.78], [-7.75, 0.75, 30.3], [-5.27, 2.63, 30.43], [-6.27, 2.73, 31.12], [-0.35, 4.46, 46.74], [-9.67, -1.19, 46.19], [-1.45, 0.7, 46.23], [-2.56, 0.7, 45.68], [-9.96, -1.19, 43.65], [-8.29, 4.46, 43.07], [-0.14, 2.58, 43.03], [-1.2, 2.58, 42.41], [-8.68, 0.64, 40.48], [-1.56, 2.62, 39.83], [-9.71, -3.03, 39.83], [-10.75, -2.93, 39.17], [-1.85, 2.53, 37.24], [-0.17, 0.74, 36.59], [-8.33, -1.15, 36.59], [-9.36, -1.05, 35.94], [-0.57, 4.54, 33.98], [-9.72, -1.11, 33.41], [-1.58, 0.86, 33.38], [-2.62, 0.95, 32.75], [-9.53, -1.05, 30.88], [-2.42, 0.85, 30.09], [-10.61, -0.98, 30.31], [-0.8, 2.82, 29.7], [-5.79, 0.7, 46.74], [-4.23, -1.19, 46.19], [-6.89, 4.46, 46.23], [-8.0, 4.46, 45.68], [-4.52, -1.19, 43.65], [-2.86, 4.46, 43.07], [-5.58, -1.19, 43.03], [-6.64, -1.19, 42.41], [-3.24, 0.64, 40.48], [-7.0, -1.15, 39.83], [-4.28, 4.5, 39.83], [-5.31, 4.6, 39.17], [-7.29, -1.24, 37.24], [-5.61, 4.5, 36.59], [-2.89, 6.39, 36.59], [-3.92, -1.05, 35.94], [-5.9, 0.72, 34.03], [-4.15, -1.08, 33.38], [-7.04, 4.58, 33.47], [-8.14, 4.51, 32.92], [-4.14, -0.97, 30.81], [-8.03, 4.5, 30.25], [-5.23, -1.13, 30.3], [-6.34, -1.28, 29.8], [-0.35, 0.7, 46.74], [-9.67, 2.58, 46.19], [-1.45, 4.46, 46.23], [-2.56, 4.46, 45.68], [-9.96, 2.58, 43.65], [-8.29, 0.69, 43.07], [-0.14, 6.34, 43.03], [-1.2, 6.34, 42.41], [-8.68, 4.41, 40.48], [-1.56, 6.39, 39.83], [-9.71, 0.74, 39.83], [-10.75, 0.83, 39.17], [-1.85, 6.29, 37.24], [-0.17, 4.5, 36.59], [-8.33, 2.62, 36.59], [-9.36, 2.72, 35.94], [-0.52, 0.75, 34.0], [-9.74, 2.63, 33.42], [-1.62, 4.48, 33.33], [-2.65, 4.43, 32.67], [-9.54, 2.46, 29.8], [-2.73, 4.53, 30.02], [-10.76, 2.52, 29.67], [-1.09, 6.35, 29.52]], "largest_force_eV_per_A": 0.114}, "notes_on_the_results": {"warnings": ["The interface has rearranged, moving an atom of N in SrCN₂ by 1.7 Å. The work includes that, and another search could end elsewhere."]}, "run_times": ["structure search with the learned potential PET-MAD and D3 (171 atoms): 399 s on 16 vCPUs (AMD EPYC).", "r²SCAN+rVV10 potentials and edges of a bulk crystal in our DFT code, 2 runs (4 to 5 atoms): 4 to 8 s each on 16 vCPUs (AMD EPYC).", "HSE06 band edges of a bulk crystal in our DFT code, 2 runs (4 to 5 atoms): 6 to 8 s each on 16 vCPUs (AMD EPYC).", "r²SCAN+rVV10 relaxation of a slab in our DFT code, 3 runs (75 to 171 atoms): 43 to 578 s each on 16 vCPUs (AMD EPYC, Intel Xeon).", "r²SCAN+rVV10 single point of a slab in our DFT code, 3 runs (75 to 171 atoms): 33 to 153 s each on 16 vCPUs (AMD EPYC)."]}